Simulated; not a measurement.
{"property": "segregation of a dopant, solute or vacancy to a planar fault", "host": "W", "host_structure": "bcc", "fault": "coherent twin boundary on (1 1 2)", "guest": "Co on a site of W", "series": ["Guests on sites of W at the coherent twin boundary on (1 1 2) in bcc W"], "definition": "A segregation energy is that of the cell with the guest at a site, less that with it at the reference, 9.1 Å from the fault's middle. A negative one means that the fault binds the guest. The crystal is mirrored across the boundary.", "method": "r²SCAN, with plane waves and PAW, in a fixed periodic cell of 168 sites, in which the faults lie 18 Å apart and the guest 9.0 Å from its images. The learned potential PET-MAD, which knows no charge, relaxed 15 starts, with the guest or its neighbours pushed off each site. r²SCAN relaxed every atom, from each ideal site, keeping each start's symmetry, with each grain's centre held sideways, and also the joint centre of the two twin planes. The plane waves faded out smoothly about a cutoff of 510 eV, with Gaussian smearing of 0.2 eV, and energies are taken to zero width. It was relaxed on 4×4×1 k-points, and its energy is on 7×7×2. The DFT code's search for lower electronic states ran on each final structure, on the coarser mesh, and included magnetic ones. PBEsol and RPBE repeated the main sites as single points on r²SCAN's structures, at 390 and 390 eV. The structures were scaled by 0.995 for PBEsol and 1.009 for RPBE, which brings the pure host to that functional's own volume. There is no spin–orbit coupling, and no vibration or temperature. Neighbours are listed out to 3.35 Å, or to 1.22 times the nearest one's distance if that is more.", "known_errors": "These segregation energies haven't been checked against measurements. Wider or longer cells, or denser k-meshes, moved the energies of ten substitutional solutes in nonmagnetic elemental metals by 0.005 eV (5%) on average, and at most by 0.02. Larger cells weren't tried in compounds. A search with three times the starts and no symmetry changed one of 13 cases drawn at random, none of them an interstitial, by over 0.01 eV. That was Ni in TiN, by 0.06, which can leave its site in several directions. A metal's expansion is an estimate, corrected by the finer mesh's stress and a guessed stiffness, and can differ by 0.05 Å from its relaxed structure's.", "doubts": ["Some of these results are doubtful; see the notes after them."], "segregation_energy_on_the_site_nearest_the_fault's_middle_eV": {"r2SCAN": 0.169, "PBEsol": -0.076, "RPBE": -0.006}, "agreement": "The methods disagree on the sign. They span 0.245, or 293% of their mean size.", "lowest_site_near_the_fault": {"height_ang": -1.37, "segregation_energy_eV": {"r2SCAN": -0.461, "PBEsol": -0.502, "RPBE": -0.458}}, "sites": [{"height_ang": 0.0, "segregation_energy_eV": {"r2SCAN": 0.169, "PBEsol": -0.076, "RPBE": -0.006}, "r2SCAN": {"without_the_guest": {"neighbours_ang": "2 W at 2.744, 6 W at 2.787, 4 W at 3.190, 2 W at 3.215", "bader_charge_e": 0.02}, "neighbours_ang": "1 W at 2.711, 1 W at 2.733, 2 W at 2.755, 4 W at 2.766, 4 W at 3.161, 2 W at 3.198", "move_off_the_site_ang": 0.01, "bader_charge_e": -0.15, "moment_muB": 1.83, "segregation_on_the_coarser_mesh_eV": 0.16}}, {"height_ang": -1.37, "segregation_energy_eV": {"r2SCAN": -0.461, "PBEsol": -0.502, "RPBE": -0.458}, "r2SCAN": {"without_the_guest": {"neighbours_ang": "1 W at 2.721, 2 W at 2.729, 3 W at 2.743, 2 W at 2.788, 1 W at 3.154, 2 W at 3.161, 2 W at 3.190", "bader_charge_e": -0.02}, "neighbours_ang": "2 W at 2.680, 2 W at 2.696, 1 W at 2.712, 1 W at 2.740, 2 W at 2.780, 1 W at 3.092, 2 W at 3.110, 2 W at 3.192", "move_off_the_site_ang": 0.03, "bader_charge_e": -0.19, "moment_muB": 1.79, "segregation_on_the_coarser_mesh_eV": -0.48}}, {"height_ang": -2.63, "segregation_energy_eV": {"r2SCAN": -0.051}, "r2SCAN": {"without_the_guest": {"neighbours_ang": "2 W at 2.729, 3 W at 2.743, 2 W at 2.752, 1 W at 2.785, 4 W at 3.163, 1 W at 3.172, 1 W at 3.215", "bader_charge_e": 0.0}, "neighbours_ang": "2 W at 2.717, 2 W at 2.726, 2 W at 2.738, 1 W at 2.748, 1 W at 2.763, 2 W at 3.123, 1 W at 3.133, 2 W at 3.139, 1 W at 3.210", "move_off_the_site_ang": 0.02, "bader_charge_e": -0.12, "moment_muB": 1.85, "segregation_on_the_coarser_mesh_eV": -0.075}}, {"height_ang": -7.81, "segregation_energy_eV": {"r2SCAN": 0.006}, "r2SCAN": {"without_the_guest": {"neighbours_ang": "7 W at 2.745, 1 W at 2.749, 6 W at 3.170", "bader_charge_e": 0.0}, "neighbours_ang": "8 W at 2.736, 2 W at 3.135, 4 W at 3.141", "move_off_the_site_ang": 0.0, "bader_charge_e": -0.1, "moment_muB": 1.9, "segregation_on_the_coarser_mesh_eV": 0.007}}, {"height_ang": -9.11, "role": "the reference", "stands_at_eV": 0.0, "r2SCAN": {"without_the_guest": {"neighbours_ang": "8 W at 2.745, 6 W at 3.169", "bader_charge_e": 0.0}, "neighbours_ang": "8 W at 2.736, 2 W at 3.135, 4 W at 3.140", "move_off_the_site_ang": 0.0, "bader_charge_e": -0.1, "moment_muB": 1.9}}], "relaxation_volume_at_the_reference_from_the_cell's_pressure_r2SCAN_ang3": -3.4, "clean_fault_r2SCAN": {"energy_mJ_per_m2": 827, "expansion_along_the_normal_ang": 0.09, "volume_for_each_site_ang3": 16.0}, "perfect_crystal_r2SCAN": {"space_group": "Im-3m (229)", "unstrained_cell_to_which_the_indices_refer": {"a_ang": 3.169, "b_ang": 3.169, "c_ang": 3.169, "alpha": 90.0, "beta": 90.0, "gamma": 90.0}, "bulk_modulus_at_fixed_shape_and_sites_GPa": 319}, "structures_r2SCAN": {"about": "The atoms are those nearest the guest, in Å from it, with z along the fault's normal.", "cell_ang": [[0.0, -8.963, 0.0], [8.233, 4.482, 0.0], [0.0, 0.0, 36.425]], "at_a_height_of_0.0_ang": ["Co 0.000 0.000 0.000", "W 2.711 0.000 0.000", "W -2.733 0.000 0.000", "W -0.883 0.000 -2.610", "W -0.883 0.000 2.610", "W 0.938 -2.224 -1.351", "W 0.938 -2.224 1.351", "W 0.938 2.224 -1.351", "W 0.938 2.224 1.351", "W -1.789 2.229 -1.351", "W -1.789 2.229 1.351", "W -1.789 -2.229 -1.351", "W -1.789 -2.229 1.351", "W 1.838 0.000 -2.617", "W 1.838 0.000 2.617", "W 0.009 4.482 0.000", "W -3.635 0.000 -2.624", "W -3.635 0.000 2.624", "W 0.031 -2.239 -3.925", "W 0.031 -2.239 3.925", "W 0.031 2.239 -3.925", "W 0.031 2.239 3.925", "W 3.684 -2.239 -1.368", "W 3.684 -2.239 1.368", "W 3.684 2.239 -1.368", "W 3.684 2.239 1.368"], "at_the_reference": ["Co 0.000 0.000 0.000", "W -0.913 0.000 -2.577", "W 0.913 0.000 2.577", "W -0.912 2.238 1.286", "W 2.737 0.000 0.000", "W 0.912 2.238 -1.286", "W -0.912 -2.238 1.286", "W 0.912 -2.238 -1.286", "W -2.737 0.000 0.000", "W -1.809 0.000 2.560", "W 1.809 0.000 -2.560", "W -1.814 2.221 -1.279", "W 1.814 2.221 1.279", "W -1.814 -2.221 -1.279", "W 1.814 -2.221 1.279", "W 0.006 2.238 3.874", "W -0.006 2.238 -3.874", "W 0.006 -2.238 3.874", "W -0.006 -2.238 -3.874", "W -3.653 -2.239 1.291", "W 3.653 2.239 -1.291", "W -3.653 2.239 1.291", "W 3.653 -2.239 -1.291", "W 3.661 0.000 2.580", "W -3.661 0.000 -2.580", "W 0.000 -4.482 0.000"]}, "notes_on_the_results": {"doubts": ["In PBEsol the largest moments at the main sites are 1.47, 0.96 and 1.2 μB, unlike r²SCAN's, so its energies are of another magnetic state."]}, "run_times": ["r²SCAN relaxation of the perfect crystal, in the DFT code (1 atoms): 11 s on 8 vCPUs (AMD EPYC).", "a search of a boundary's structures on the learned potential PET-MAD (28 atoms): 39 s on 16 vCPUs (Intel Xeon).", "r²SCAN relaxation of a fault, with single points of it and of the perfect crystal, in the DFT code (28 atoms): 978 s on 16 vCPUs (AMD EPYC).", "a search of a guest's sites and forms on the learned potential PET-MAD (168 atoms): 50 s on 16 vCPUs (AMD EPYC).", "r²SCAN runs of the wide cell without a guest, in the DFT code, 2 runs (168 atoms): 418 to 742 s each on 16 vCPUs (AMD EPYC, Intel Xeon).", "r²SCAN relaxation and single point of a guest at one site, in the DFT code (168 atoms): 2,206 s on 32 vCPUs (AMD EPYC).", "r²SCAN relaxation and single point of a guest at one site, in the DFT code, 4 runs (168 atoms): 111 to 121 s each on one H100.", "PBEsol search for the perfect crystal's volume, in the DFT code (1 atoms): 5 s on 8 vCPUs (AMD EPYC).", "PBEsol single points on r²SCAN's structures, in the DFT code (168 atoms): 3,759 s on 16 vCPUs (Intel Xeon).", "PBEsol single points on r²SCAN's structures, in the DFT code, 2 runs (168 atoms): 44 to 50 s each on one H100.", "RPBE search for the perfect crystal's volume, in the DFT code (1 atoms): 5 s on 8 vCPUs (AMD EPYC).", "RPBE single points on r²SCAN's structures, in the DFT code, 3 runs (168 atoms): 46 to 53 s each on one H100."]}